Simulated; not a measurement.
{"series": "The size of Cl on a site of C in crystals with a gap, at the charge +2", "what_changes": "the host", "about": "These values are gathered from the members' own records, and the series may have further members that aren't given here. A pair of members is compared in the methods that have both. The methods disagree on it if two put it in opposite orders, each by more than any stated margin, and it's otherwise too close to tell if one is within that margin. Signs are counted likewise. A percentage is null where the mean size is within the margin. Agreement between methods doesn't show that they're right.", "quantities": [{"quantity": "the relaxation volume with the Fermi level tied to the conduction band's edge, in Å³", "methods_and_checks": ["Plane-wave PAW DFT, from supercells' stresses, with each method on its own lattice. Against measurements, and as a share of their mean size, HSE06 missed the volumes of 12 dopants in Si, Ge, GaAs and diamond by 20% on average, the pressure shifts of 16 levels in Si, Ge, GaAs and InP by 19%, and the traceless dipoles of 6 defects in Si and diamond by 26%, with every clear sign right. Most of those levels' shifts are largely the band's own. No other host was checked, and so no oxide or nitride."], "members": [{"member": "3C-SiC", "HSE06": 9.7, "DD-r²SCAN": 10.0, "r²SCAN": 10.1}, {"member": "4H-SiC", "HSE06": 11.8, "DD-r²SCAN": 12.1, "r²SCAN": 12.2}], "agreement": {"margin": 0.7, "all methods": {"on_each_member's_sign": {"agree": 2, "disagree": 0}, "on_each_pair's_order": {"agree": 1, "disagree": 0}}, "DD-r²SCAN against HSE06": {"on_each_member's_sign": {"agree": 2, "disagree": 0}, "on_each_pair's_order": {"agree": 1, "disagree": 0}, "mean_difference": 0.3, "mean_absolute_difference_as_percent_of_the_mean_size": 2.8, "mean_absolute_difference_in_changes_between_members_as_percent_of_their_mean_size": 0.0}, "r²SCAN against HSE06": {"on_each_member's_sign": {"agree": 2, "disagree": 0}, "on_each_pair's_order": {"agree": 1, "disagree": 0}, "mean_difference": 0.4, "mean_absolute_difference_as_percent_of_the_mean_size": 3.7, "mean_absolute_difference_in_changes_between_members_as_percent_of_their_mean_size": 0.0}}}]}